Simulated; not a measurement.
{"series": "Local modes of an interstitial H paired with another defect, in zircon, ZrSiO₄", "what_changes": "the partner, with the pair's charge", "about": "These values are gathered from the members' own records, and the series may have further members that aren't given here. A pair of members is compared in the methods that have both. The methods disagree on it if two put it in opposite orders, each by more than any stated margin, and it's otherwise too close to tell if one is within that margin. Signs are counted likewise. A percentage is null where the mean size is within the margin. Agreement between methods doesn't show that they're right.", "quantities": [{"quantity": "the harmonic wavenumber of the highest local vibrational mode of the defect's light atoms and their neighbours, in cm⁻¹", "methods_and_checks": ["Plane-wave PAW DFT in VASP, by finite displacements, in cells of 64 to 224 sites. Each method relaxes the defect itself, on one fixed lattice. A mode counts as local only outside the host's phonon bands, so a defect with none may still vibrate faster than one whose mode lies in a gap between them. Another method's value is for the mode that is highest in r²SCAN, though it may not be that method's own highest. It's r²SCAN's value times their ratio, which may be from a smaller cell or fewer k-points. A small v is a vacancy. For modes of H, r²SCAN passed a check against 43 measured lines, mostly stretches, in Si, Ge, III–V and II–VI compounds and oxides. Taking the anharmonic fundamental where one is given, it was 3.3% off on average and 12% at worst, and its changes between defects in one host were 15% off, with the right sign in all 61 that were over 3%. Ten of those stretches have only a harmonic value, which was 5% too high on average. With the same anharmonic shifts, HSE06 was about 4% off (mostly too high), PBEsol 6% (mostly too low) and RPBE 3%."], "members": [{"member": "v_O–H_i(+1)", "note": "In r²SCAN it lies 84% above the host's phonon bands. The light atom with the largest share is H (98%), which is nearest to Si at 1.52 Å and Zr at 2.32 Å. The H is substitutional.", "r²SCAN": 2035.0, "HSE06": 2045.0, "PBEsol": 1956.0, "RPBE": 2037.0}, {"member": "v_O–H_i(-1)", "note": "In r²SCAN it lies 34% above the host's phonon bands. The light atom with the largest share is H (97%), which is nearest to Zr at 1.93 Å and Zr at 2.06 Å.", "r²SCAN": 1484.0, "HSE06": 1515.0, "PBEsol": 1393.0, "RPBE": 1455.0}, {"member": "v_O–H_i(-2)", "note": "In r²SCAN it lies 50% above the host's phonon bands. The light atom with the largest share is H (99%), which is nearest to Zr at 1.88 Å and Si at 1.98 Å.", "r²SCAN": 1659.0, "HSE06": 1691.0, "PBEsol": 1588.0, "RPBE": 1614.0}, {"member": "v_O–H_i(-3)", "note": "In r²SCAN it lies 50% above the host's phonon bands. The light atom with the largest share is H (99%), which is nearest to Si at 1.77 Å and Zr at 1.88 Å.", "r²SCAN": 1656.0, "HSE06": 1676.0, "PBEsol": 1591.0, "RPBE": 1611.0}, {"member": "v_Si–H_i(-3)", "note": "In r²SCAN it lies 213% above the host's phonon bands. The light atom with the largest share is H (94%), which is nearest to O at 0.98 Å.", "r²SCAN": 3457.0, "HSE06": 3553.0, "PBEsol": 3124.0, "RPBE": 3245.0}, {"member": "v_Zr–H_i(-1)", "note": "In r²SCAN it lies 220% above the host's phonon bands. The light atom with the largest share is H (94%), which is nearest to O at 0.98 Å.", "r²SCAN": 3527.0, "HSE06": 3599.0, "PBEsol": 3313.0, "RPBE": 3441.0}, {"member": "v_Zr–H_i(-3)", "note": "In r²SCAN it lies 224% above the host's phonon bands. The light atom with the largest share is H (94%), which is nearest to O at 0.98 Å.", "r²SCAN": 3573.0, "HSE06": 3642.0, "PBEsol": 3339.0, "RPBE": 3472.0}, {"member": "H_i–H_i(0)", "note": "In r²SCAN it lies 302% above the host's phonon bands. The light atom with the largest share is H (50%), which is nearest to H at 0.73 Å and Zr at 2.21 Å.", "r²SCAN": 4433.0, "HSE06": 4436.0, "PBEsol": 4112.0, "RPBE": 4343.0}, {"member": "F_O–H_i(-1)", "note": "In r²SCAN it lies 107% above the host's phonon bands. The light atom with the largest share is H (97%), which is nearest to Si at 1.46 Å. A small gap between its levels may soften it.", "r²SCAN": 2279.0, "HSE06": 2313.0, "PBEsol": 2135.0, "RPBE": 2224.0}, {"member": "F_O–H_i(0)", "note": "In r²SCAN it lies 113% above the host's phonon bands. The light atom with the largest share is H (97%), which is nearest to Si at 1.45 Å.", "r²SCAN": 2345.0, "HSE06": 2378.0, "PBEsol": 2203.0, "RPBE": 2283.0}, {"member": "Al_Si–H_i(0)", "note": "In r²SCAN it lies 206% above the host's phonon bands. The light atom with the largest share is H (94%), which is nearest to O at 0.99 Å and Zr at 2.50 Å.", "r²SCAN": 3378.0, "HSE06": 3459.0, "PBEsol": 3110.0, "RPBE": 3257.0}, {"member": "P_Si–H_i(-2)", "note": "In r²SCAN it lies 131% above the host's phonon bands. The light atom with the largest share is H (97%), which is nearest to P at 1.39 Å. Its form may be metastable in r²SCAN.", "r²SCAN": 2552.0, "HSE06": 2598.0, "PBEsol": 2400.0, "RPBE": 2447.0}, {"member": "P_Si–H_i(0)", "note": "In r²SCAN it lies 135% above the host's phonon bands. The light atom with the largest share is H (98%), which is nearest to P at 1.39 Å.", "r²SCAN": 2597.0, "HSE06": 2629.0, "PBEsol": 2481.0, "RPBE": 2535.0}, {"member": "Y_Zr–H_i(0)", "note": "In r²SCAN it lies 192% above the host's phonon bands. The light atom with the largest share is H (94%), which is nearest to O at 0.99 Å. Its form may be metastable in r²SCAN.", "r²SCAN": 3224.0, "HSE06": 3320.0, "PBEsol": 2876.0, "RPBE": 3061.0}, {"member": "La_Zr–H_i(0)", "note": "In r²SCAN it lies 196% above the host's phonon bands. The light atom with the largest share is H (94%), which is nearest to O at 0.99 Å.", "r²SCAN": 3265.0, "HSE06": 3376.0, "PBEsol": 2868.0, "RPBE": 3057.0}], "agreement": {"margin": 10.0, "all methods": {"on_each_member's_sign": {"agree": 15, "disagree": 0}, "on_each_pair's_order": {"agree": 102, "disagree": 1, "too_close_to_tell": 2}}, "HSE06 against r²SCAN": {"on_each_member's_sign": {"agree": 15, "disagree": 0}, "on_each_pair's_order": {"agree": 104, "disagree": 0, "too_close_to_tell": 1}, "mean_difference": 51.1, "mean_absolute_difference_as_percent_of_the_mean_size": 1.8, "mean_absolute_difference_in_changes_between_members_as_percent_of_their_mean_size": 3.9}, "PBEsol against r²SCAN": {"on_each_member's_sign": {"agree": 15, "disagree": 0}, "on_each_pair's_order": {"agree": 103, "disagree": 0, "too_close_to_tell": 2}, "mean_difference": -198.0, "mean_absolute_difference_as_percent_of_the_mean_size": 7.2, "mean_absolute_difference_in_changes_between_members_as_percent_of_their_mean_size": 13.0}, "RPBE against r²SCAN": {"on_each_member's_sign": {"agree": 15, "disagree": 0}, "on_each_pair's_order": {"agree": 102, "disagree": 1, "too_close_to_tell": 2}, "mean_difference": -92.1, "mean_absolute_difference_as_percent_of_the_mean_size": 3.3, "mean_absolute_difference_in_changes_between_members_as_percent_of_their_mean_size": 7.0}}}]}